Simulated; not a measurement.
{"formula": "Ba5Ni2", "space_group": "C2/c", "property": "Bader charges", "method": {"name": "r²SCAN, with Bader's analysis of the density", "program": "our DFT code", "known_error": "In our tests on over 100 crystals, our DFT code's and VASP's mean charges of an element differed by 0.01 e in the median, and by about 0.3 e at most, in perchlorates, where our DFT code's match a calculation with all the electrons."}, "notes": ["Sites are numbered by element in the order of the structure's list, and are given only where an element's atoms differ by 0.05 e or more.", "A Bader charge is not an oxidation state: in a salt it's usually smaller, and in an alloy it also counts how the atoms share the space.", "Our own script averages the atoms' charges, and gives any maximum of the density on a bond between two like atoms of a non-metal or metalloid to those atoms.", "Electrons between the atoms, as in an electride, count as an atom's unless the density has a maximum there."], "values": {"mean_charges_e": {"Ba": 0.68, "Ni": -1.69}, "charges_of_unlike_sites_e": {"Ba1": 0.84, "Ba2": 0.63, "Ba3": 0.64}, "mean_basin_volumes_Å3": {"Ba": 41.3, "Ni": 40.5}}, "structure": {"cell": {"a": 18.929, "b": 7.434, "c": 8.207, "beta": 95.04}, "sites": [["Ba", "4e", 0, 0.0503, 0.25], ["Ba", "8f", 0.0946, 0.421, 0.9027], ["Ba", "8f", 0.2072, 0.068, 0.3306], ["Ni", "8f", 0.115, 0.2153, 0.5873]], "relaxed_in": "r²SCAN", "starting_structure": "a guess, made by putting other elements into a structure that a learned potential had relaxed, and scaling its cell"}, "ground_state": {"method": "r²SCAN", "program": "our DFT code", "energy_above_hull_meV_per_atom": 121, "magnetic_order": "none"}, "run_times": {"this_property": ["Our DFT code, r²SCAN single point with Bader charges (14 atoms, 162 k-points): 34 s on 16 vCPUs (AMD EPYC)."]}}